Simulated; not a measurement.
{"property": "energy of slip along a plane", "host": "ZnS", "host_structure": "zinc-blende", "slip": "slip by 1/6[1 1 -2] on (1 1 1), in the glide set", "condition": "+3% of normal strain", "series": ["The slip by 1/6[1 1 -2] on (1 1 1), in the glide set in zinc-blende ZnS, by normal strain"], "definition": "It's the generalised stacking-fault energy: the excess over the perfect crystal, for each unit of area, as the crystal above a plane slips on that below. Its highest value is the unstable fault energy, and isn't a dislocation's Peierls barrier. On the straight path the atoms and the cell relax only along the normal. No atom relaxes along the vector, and the plane keeps its smallest cell, so a lower route may exist. The strain lies along the normal, with the plane's lattice held. Every functional's energy is at r²SCAN's constant normal stress, and counts the work done against that, which is most of the strain's effect, so their agreement on it says little.", "method": "r²SCAN, with plane waves and PAW, in a leaning periodic cell of 14 atoms with no vacuum, and one slip plane in its 22 Å. The learned potential PET-MAD mapped 99 shifts, up to 0.8 Å to either side of the straight path, in the unstrained neutral crystal. It found no route over 4% lower, and r²SCAN's top fell by under 2% when it was shaken and freed sideways. The plane waves faded out smoothly about a cutoff of 360 eV, with Gaussian smearing of 0.05 eV, and energies are taken to zero width. It was relaxed on 7×7×1 (generalised) k-points, and its energy is on 12×12×1 (generalised). The DFT code's search for lower electronic states ran on each final structure, and included magnetic ones. HSE06, PBEsol and LDA repeated the highest points and the end as single points on r²SCAN's structures, at 300, 300 and 300 eV. The structures were scaled by 0.994 for PBEsol and 0.983 for LDA, which brings the pure host to that functional's own volume. HSE06 took the coarser mesh, and its energies add r²SCAN's change from that to the finer one. There is no spin–orbit coupling, and no vibration or temperature. Neighbours are listed out to 2.85 Å, or to 1.22 times the nearest one's distance if that is more.", "known_errors": "The energy of slip hasn't been checked against measurements. Cells half as long again moved six curves' tops by 0.3% on average. A search on a wider grid, with about four times the points, found no lower unbroken path for any of 20 curves drawn at random. The effect of strain or of carriers hasn't been checked against measurements.", "geometry_r2SCAN": {"vector_in_the_printed_cells_ang": [1.906, 1.1, 0.0], "its_length_ang": 2.201, "gap_between_the_atomic_planes_ang": 0.83}, "straight_path": {"highest_energy_mJ_per_m2": {"r2SCAN": 675, "HSE06": 670, "PBEsol": 701, "LDA": 778}, "agreement": "The methods agree on the sign. They span 108, or 15% of their mean size.", "its_share_of_the_vector": 0.5, "steepest_slope_r2SCAN_GPa": 10.31, "curve_r2SCAN": {"share_of_the_vector": [0.1, 0.2, 0.3, 0.4, 0.5, 0.6, 0.7, 0.8, 0.9, 1.0], "energy_mJ_per_m2": [123, 344, 529, 640, 675, 640, 530, 346, 128, 6.2], "restoring_stress_GPa": [9.31, 9.82, 6.79, 3.27, 0.0, -3.25, -6.74, -9.72, -9.2, 0.0], "expansion_along_the_normal_ang": [0.04, 0.11, 0.17, 0.21, 0.23, 0.22, 0.18, 0.11, 0.05, 0.02], "gap_on_the_mesh_eV": [2.78, 2.53, 2.34, 2.22, 2.17, 2.22, 2.34, 2.55, 2.78, 2.9], "shortest_distance_across_the_plane_ang": ["S–Zn 2.28", "S–Zn 2.24", "S–Zn 2.22", "S–Zn 2.21", "S–Zn 2.21", "S–Zn 2.21", "S–Zn 2.22", "S–Zn 2.24", "S–Zn 2.28", "S–Zn 2.35"]}, "at_the_highest_point_r2SCAN": {"on_the_coarser_mesh_mJ_per_m2": 677, "nearest_inequivalent_atoms": [{"element": "S", "height_ang": -3.75, "neighbours_ang": "3 Zn at 2.355, 1 Zn at 2.362", "bader_charge_e": -0.97}, {"element": "Zn", "height_ang": -2.91, "neighbours_ang": "4 S at 2.354", "bader_charge_e": 0.99}, {"element": "S", "height_ang": -0.56, "neighbours_ang": "2 Zn at 2.208, 1 Zn at 2.352", "bader_charge_e": -0.97}, {"element": "Zn", "height_ang": 0.56, "neighbours_ang": "2 S at 2.208, 1 S at 2.338", "bader_charge_e": 0.95}, {"element": "S", "height_ang": 2.9, "neighbours_ang": "1 Zn at 2.338, 3 Zn at 2.356", "bader_charge_e": -0.97}, {"element": "Zn", "height_ang": 3.74, "neighbours_ang": "3 S at 2.356, 1 S at 2.362", "bader_charge_e": 0.97}], "cell_ang": [[3.812, 0.0, 0.0], [1.906, 3.301, 0.0], [-0.953, 1.65, 22.668]], "atoms_ang": ["Zn 1.906 1.100 0.303", "S 1.906 1.100 2.665", "Zn 3.812 2.201 3.509", "S 3.812 2.201 5.870", "Zn 1.906 3.301 6.709", "S 1.906 3.301 9.061", "Zn 2.859 1.650 10.176", "S 2.859 1.650 12.514", "Zn 0.953 2.751 13.356", "S 0.953 2.751 15.718", "Zn 2.859 3.851 16.561", "S 2.859 3.851 18.923", "Zn 2.859 1.650 19.766", "S 2.859 1.650 22.128"]}}, "energy_at_the_straight_path's_end_mJ_per_m2": {"r2SCAN": 6.2, "HSE06": 1.1, "PBEsol": 6.9, "LDA": 9.5}, "perfect_crystal_r2SCAN": {"space_group": "F-43m (216)", "unstrained_cell_to_which_the_indices_refer": {"a_ang": 5.39, "b_ang": 5.39, "c_ang": 5.39, "alpha": 90.0, "beta": 90.0, "gamma": 90.0}, "bulk_modulus_at_fixed_shape_and_sites_GPa": 79, "unstrained_gap_eV": 2.71, "stress_xx_yy_zz_GPa_tension_positive": [1.2, 1.2, 4.1], "atoms": [{"element": "Zn", "neighbours_ang": "3 S at 2.352, 1 S at 2.375", "bader_charge_e": 0.97}, {"element": "S", "neighbours_ang": "3 Zn at 2.352, 1 Zn at 2.375", "bader_charge_e": -0.97}]}, "run_times": ["r²SCAN relaxation of the perfect crystal, in the DFT code (2 atoms): 7 s on 8 vCPUs (AMD EPYC).", "a search of paths of slip on the learned potential PET-MAD (8 atoms): 19 s on 16 vCPUs (Intel Xeon).", "r²SCAN single points of the perfect crystal, in the DFT code (14 atoms): 79 s on 8 vCPUs (Intel Xeon).", "r²SCAN relaxations and single points along a slip, in the DFT code, 2 runs (14 atoms): 53 to 282 s each on 16 vCPUs (Intel Xeon, Intel Xeon 6975P-C).", "HSE06 single points on r²SCAN's structures, in the DFT code (14 atoms): 113 s on 16 vCPUs (Intel Xeon 6975P-C).", "PBEsol search for the perfect crystal's volume, in the DFT code (2 atoms): 4 s on 8 vCPUs (AMD EPYC).", "PBEsol single points on r²SCAN's structures, in the DFT code (14 atoms): 22 s on 16 vCPUs (AMD EPYC).", "LDA search for the perfect crystal's volume, in the DFT code (2 atoms): 4 s on 8 vCPUs (AMD EPYC).", "LDA single points on r²SCAN's structures, in the DFT code (14 atoms): 15 s on 16 vCPUs (AMD EPYC 9R45)."]}